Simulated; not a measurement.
{"series": "Adsorption of ZrCl4 on H-ended Si", "what_changes": "the face", "about": "These values are gathered from the members' own records, and the series may have further members that aren't given here. A pair of members is compared in the methods that have both. The methods disagree on it if two put it in opposite orders, each by more than any stated margin, and it's otherwise too close to tell if one is within that margin. Signs are counted likewise. A percentage is null where the mean size is within the margin. Agreement between methods doesn't show that they're right.", "quantities": [{"quantity": "adsorption energy, in eV", "methods_and_checks": ["Plane-wave PAW DFT, with one adsorbate in a periodic slab's cell. A learned potential proposed the poses, r²SCAN+rVV10 relaxed the best, and the other functionals took its lowest structure, which they relaxed again on metals and left as it was elsewhere, so another form may be lower in them. Each value is for the lowest structure found in which the adsorbate stays whole, counted from the clean slab and the free adsorbate, and is negative for binding. A member that reacted in every start, or in effect in its lowest structure, is missing. Reactions weren't searched for and no barrier was calculated, so a member with no remark on a lower product may be only metastable too. Members can also differ in their cell, as each one's coverage shows, and unlike surfaces in their slab's thickness and in how fully they're ended."], "members": [{"member": "Si(100)-(2×1), with one H on each dimer atom", "note": "0.8 per nm²; Zr bonded to the surface's H at 2.34 Å; its class is unchecked against measurements", "r²SCAN+rVV10": -0.47, "rev-vdW-DF2": -0.44, "RPBE-D3": -0.44, "HSE06-D3": -0.71, "ωB97M-V": -0.59}, {"member": "Si(110), with one H on each top Si atom", "note": "0.8 per nm²; no bond to the surface; its class is unchecked against measurements", "r²SCAN+rVV10": -0.38, "rev-vdW-DF2": -0.36, "RPBE-D3": -0.4, "HSE06-D3": -0.54, "ωB97M-V": -0.46}, {"member": "Si(111), with one H on each top Si atom", "note": "0.9 per nm²; Zr partly bonded to the surface's H at 2.59 Å; its class is unchecked against measurements", "r²SCAN+rVV10": -0.36, "rev-vdW-DF2": -0.36, "RPBE-D3": -0.39, "HSE06-D3": -0.59, "ωB97M-V": -0.45}], "agreement": {"margin": 0.05, "all methods": {"on_each_member's_sign": {"agree": 3, "disagree": 0}, "on_each_pair's_order": {"agree": 0, "disagree": 0, "too_close_to_tell": 3}}, "rev-vdW-DF2 against r²SCAN+rVV10": {"on_each_member's_sign": {"agree": 3, "disagree": 0}, "on_each_pair's_order": {"agree": 2, "disagree": 0, "too_close_to_tell": 1}, "mean_difference": 0.0167, "mean_absolute_difference_as_percent_of_the_mean_size": 4.1, "mean_absolute_difference_in_changes_between_members_as_percent_of_their_mean_size": 27.3}, "RPBE-D3 against r²SCAN+rVV10": {"on_each_member's_sign": {"agree": 3, "disagree": 0}, "on_each_pair's_order": {"agree": 0, "disagree": 0, "too_close_to_tell": 3}, "mean_difference": -0.00667, "mean_absolute_difference_as_percent_of_the_mean_size": 6.6, "mean_absolute_difference_in_changes_between_members_as_percent_of_their_mean_size": 54.5}, "HSE06-D3 against r²SCAN+rVV10": {"on_each_member's_sign": {"agree": 3, "disagree": 0}, "on_each_pair's_order": {"agree": 2, "disagree": 0, "too_close_to_tell": 1}, "mean_difference": -0.21, "mean_absolute_difference_as_percent_of_the_mean_size": 52.1, "mean_absolute_difference_in_changes_between_members_as_percent_of_their_mean_size": 72.7}, "ωB97M-V against r²SCAN+rVV10": {"on_each_member's_sign": {"agree": 3, "disagree": 0}, "on_each_pair's_order": {"agree": 2, "disagree": 0, "too_close_to_tell": 1}, "mean_difference": -0.0967, "mean_absolute_difference_as_percent_of_the_mean_size": 24.0, "mean_absolute_difference_in_changes_between_members_as_percent_of_their_mean_size": 36.4}}}]}